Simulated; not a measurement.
{"formula": "Al2GeSe4", "space_group": "Cccm", "property": "elastic stiffness", "method": {"name": "r²SCAN, from the stresses under small strains with the atoms relaxed, at 0 K", "program": "dft", "known_error": "In our tests of r²SCAN on semiconductors and insulators without moments, the bulk modulus was typically 6% from the measured one (167 crystals), and the shear modulus 4%, mostly too high (57)."}, "notes": ["The remaining notes are on the crystal's structure and ground state.", "The gap in r²SCAN is typically 20 to 30% too narrow, by our tests."], "caution": "Some of these results are doubtful; see the notes after them.", "structure": {"cell": {"a": 6.233, "b": 10.44, "c": 10.396}, "sites": [["Al", "8l", 0.0016, 0.2633, 0], ["Ge", "4a", 0, 0, 0.25], ["Se", "8k", 0.25, 0.25, 0.1757], ["Se", "8l", 0.2282, 0.9239, 0]], "relaxed_in": "r²SCAN", "starting_structure": "a guess, made by putting other elements into another crystal's structure, and relaxing or resizing it with learned potentials"}, "values": {"bulk_modulus_GPa": null, "shear_modulus_GPa": null, "young_modulus_GPa": null, "poisson_ratio": null, "elastically_stable": null, "elastic_constants_GPa": null, "density_g_per_cm3": 4.34}, "ground_state": {"method": "r²SCAN", "program": "dft", "energy_above_hull_meV_per_atom": 119, "magnetic_order": "none"}, "notes_on_the_results": {"notes": ["A strain of about 1% moves atoms by up to 0.74 Å, and that cell ends about 54 meV per atom below the relaxed crystal. So the crystal is unstable, or only a small barrier keeps it from a lower structure, and there are no reliable elastic constants. Atoms of the site Ge move furthest, one of them roughly along b, under the strain ε₂ = +1%, ε₅ = −1.5% (x along a and y in the plane of a and b).", "A linear fit to the stresses all the same gives, in GPa, C₁₁ = 113, C₁₂ = 20.2, C₁₃ = 21.4, C₂₂ = 50.3, C₂₃ = 15.4, C₃₃ = 69.8, C₄₄ = −5.1, C₅₅ = 23.9, C₆₆ = 26.7 (atoms relaxed under strains of about 1%, x along a and y in the plane of a and b). By those the crystal would be mechanically unstable, but such a fit can't show that it is. These numbers may be far off, and don't count as results.", "That fit includes the lower structure's stress, so its numbers aren't this crystal's."]}, "run_times": {"this_property": ["r²SCAN relaxation in a fixed cell for the elastic constants, 6 runs (14 atoms, 75 k-points): from 22 s (5 steps) to 51 s (9 steps) on 16 vCPUs (Intel Xeon), summing to 3.6 min."]}}